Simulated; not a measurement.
{"formula": "ZrV2Mn3", "space_group": "P4/mmm", "property": "plasma frequency and Fermi velocity", "method": {"name": "r²SCAN", "program": "The DFT code and BoltzTraP2 26.3.1", "known_error": "In our tests on 28 metals, its plasma frequencies missed the measured ones by 13% in the median and were mostly too high, most of all in the magnets Fe and FeSn, at 1.7 and 2.6 times the measured."}, "notes": ["BoltzTraP2 interpolated the bands from 528 irreducible k-points. The sums over the Fermi surface are at 300 K, without spin–orbit coupling. The plasma frequency is Drude's, unscreened. All electrons are taken to have one mean free path λ, which isn't calculated. Correlations that make electrons heavier are left out.", "These are the figures of the magnetic order that is given, and can change much with that order.", "The remaining notes are on the crystal's structure and ground state.", "r²SCAN can give a metal moments that are too large, or that the real one lacks, and can choose the wrong order.", "r²SCAN's large moments on V or Mn made several metals' volumes over 5% too large in our tests."], "structure": {"cell": {"a": 3.048, "c": 9.905}, "sites": [["Zr", "1a", 0, 0, 0], ["V", "2g", 0, 0, 0.3465], ["Mn", "1d", 0.5, 0.5, 0.5], ["Mn", "2h", 0.5, 0.5, 0.2069]], "relaxed_in": "r²SCAN", "starting_structure": "a guess, made by putting other elements into a known structure and scaling its cell"}, "values": {"plasma_frequency_eV": 4.18, "rms_fermi_velocity_1e5_m_per_s": 4.26, "resistivity_times_mean_free_path_1e-16_ohm_m2": 13.0, "lowest_plasma_frequency_eV": 2.3, "highest_plasma_frequency_eV": 4.85, "resistivity_times_mean_free_path_along_best_axis_1e-16_ohm_m2": 9.92, "resistivity_times_mean_free_path_along_worst_axis_1e-16_ohm_m2": 33.7, "spin_polarisation_of_current_percent": 26}, "ground_state": {"method": "r²SCAN", "program": "dft", "energy_above_hull_meV_per_atom": 27, "magnetic_order": "ferrimagnetic"}, "notes_on_the_results": {"notes": ["The plasma frequency is 4.85 eV in the ab plane and 2.30 along c, with a root mean square of 4.18.", "The resistivity times λ is 9.92 × 10⁻¹⁶ Ω m² in the ab plane and 33.7 along c, with a harmonic mean of 13.0.", "The mean plasma frequency is 3.32 eV for the majority spin and 2.54 eV for the minority spin, which add in squares. In these sums the two spins have 0.31 and 0.26 states per eV and atom, with root-mean-square velocities of 4.58 and 3.85 × 10⁵ m/s. With one relaxation time, the current's spin polarisation is 26%, in favour of the majority spin."]}, "run_times": {"this_property": ["r²SCAN single point with band energies (6 atoms, 972 k-points, bands at 90 k-points, spin-polarised): 30 s on 4 vCPUs (AMD EPYC).", "r²SCAN single point with band energies, 4 runs (6 atoms, 972 k-points, spin-polarised): from 14 s (bands at 216 k-points) to 17 s (bands at 320 k-points) on 16 vCPUs (AMD EPYC), summing to 63 s.", "BoltzTraP2, band interpolation and Boltzmann transport, 3 runs (6 atoms, 14 bands): from 15 s (216 irreducible k-points) to 18 s (90 irreducible k-points) on 4 vCPUs (AMD EPYC), summing to 48 s.", "Together these used 22 vCPU-minutes."]}}